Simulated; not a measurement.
{"formula": "Y5AlGe2", "space_group": "I4/mcm", "property": "magnetic ground state among collinear orders", "method": {"name": "r²SCAN", "program": "dft", "known_error": "On metals with no moment on V to Ni or in an f shell in our tests, it told rightly whether a magnet has a net moment or is an antiferromagnet in 4 of 7, gave moments to 7 of 18 that have no magnetic order, and made weak magnets' moments several times too large. Its competing phases and elements may have used any of our builds. Put on one zero, their energies agreed within 0.13 meV per atom in nine of ten, but about one magnetic run in fifty ended in another state."}, "notes": ["The moments are spins alone, and a site's is that within a sphere whose radius is about 0.4 of its atom's shortest bond.", "A label such as Y2 counts that element's sites, in the structure's order."], "caution": "Some of these results are doubtful; see the notes after them.", "values": {"magnetic_order": "antiferromagnetic", "kind_of_order_is_decided_in_this_method": true, "net_moment_μB_per_formula_unit": 0.0, "site_moments_μB": {"Y2": [0.05, -0.05]}, "list_of_orders": [{"order": "parallel spins", "energy_meV_per_magnetic_atom": 0}, {"order": "spins opposed in 1/4 of the Y2–Y2 pairs at 3.56 Å, half at 3.89 Å and none at 3.90 Å", "energy_meV_per_magnetic_atom": 1.5}, {"order": "spins opposed in 1/4 of the Y2–Y2 pairs at 3.56 Å, all at 3.89 Å and none at 3.90 Å", "energy_meV_per_magnetic_atom": 3.1}, {"order": "spins opposed in 1/4 of the Y2–Y2 pairs at 3.56 Å, none at 3.89 Å and none at 3.90 Å", "energy_meV_per_magnetic_atom": 3.6}]}, "structure": {"cell": {"a": 7.802, "c": 13.737}, "sites": [["Y", "4c", 0, 0, 0], ["Y", "16l", 0.1613, 0.6613, 0.1414], ["Al", "4a", 0, 0, 0.25], ["Ge", "8h", 0.3567, 0.8567, 0]], "relaxed_in": "r²SCAN", "starting_structure": "a guess, made by putting other elements into a known structure and scaling its cell"}, "ground_state": {"method": "r²SCAN", "program": "dft", "energy_above_hull_meV_per_atom": 36}, "notes_on_the_results": {"notes": ["By their coarse meshes of k-points, the list's energies can be several meV off.", "Spins are opposed in half of the Y2–Y2 pairs at 3.56 Å and in all at 3.89 Å. Each spin is spread over several atoms or lies between them. The spin density's absolute value adds up to 0.83 μB per formula unit, and the moments within atomic spheres, without their signs, to 0.18. The state that counts as parallel spins has a net moment of 0.66 μB per formula unit. DFT often gives a metal weak moments that the real one lacks, so this one's may not be real.", "This is the lowest state found from 13 collinear starts. The list's distances and energies, per magnetic atom, are from rougher runs with fewer k-points, on the structure relaxed from parallel spins. The order that ends lowest has half at 3.56 Å, all at 3.89 Å and none at 3.90 Å opposed. With the full k-points, and relaxed only where that promised a gain, this state lies 1.9 meV per magnetic atom below parallel spins. Relaxing this order promised next to no gain, so its structure is the one to which the parallel start relaxed. Most of the moment lies outside the spheres of the atoms that count as magnetic, so these energies aren't couplings between those atoms' spins. The list leaves out the starts that lost their opposed spins, or that were compared only on other k-points. On the structure relaxed from parallel spins, this order lies 1.9 meV per magnetic atom below them with the full k-points, and 1.8 below them with a finer mesh. The atoms that count as magnetic here are 4/5 of the Y."]}}